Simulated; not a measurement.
{"series": "Ordered monolayers: R = phenyl; bare TiN(100); 3.20 molecules per nm²", "what_changes": "the head", "about": "These values are gathered from the members' own records, and the series may have further members that aren't given here. A pair of members is compared in the methods that have both. The methods disagree on it if two put it in opposite orders, each by more than any stated margin, and it's otherwise too close to tell if one is within that margin. Signs are counted likewise. A percentage is null where the mean size is within the margin. Agreement between methods doesn't show that they're right.", "quantities": [{"quantity": "the energy of the equation, per molecule, in eV", "methods_and_checks": ["Plane-wave PAW DFT in VASP 6.6.1, at 0 K with no vibrations. rev-vdW-DF2 relaxed the structures, and r²SCAN+rVV10, optB88-vdW and BEEF-vdW are single points on those. These calculations missed our marks against measured monolayers, as their changes of work function are off by 69 to 87%, mostly too negative, and their energies are unchecked. A second, harder search of 55 random layers found a packing over 0.1 eV lower for 3 of them, by up to 0.3 eV (16%). It moved their changes of work function, which depend strongly on the packing, by about 0.14 eV (12%) on average, and by up to 1.6 eV."], "members": [{"member": "R–COOH → RCOO* + ½ H₂", "rev-vdW-DF2": -2.51, "r²SCAN+rVV10": -2.8, "optB88-vdW": -2.77, "BEEF-vdW": -2.29}, {"member": "R–C≡CH → RCC* + ½ H₂", "rev-vdW-DF2": -0.67, "r²SCAN+rVV10": -0.89, "optB88-vdW": -0.9, "BEEF-vdW": -0.45}, {"member": "R–NH₂ → RNH₂*", "rev-vdW-DF2": -1.19, "r²SCAN+rVV10": -1.33, "optB88-vdW": -1.37, "BEEF-vdW": -0.82}, {"member": "R–OH → RO* + ½ H₂", "note": "A ring has leant over, and binds the metal through its own carbons, so its values are unlike an upright layer's, which in BEEF-vdW is often the lower.", "rev-vdW-DF2": -1.8, "r²SCAN+rVV10": -2.06, "optB88-vdW": -2.05, "BEEF-vdW": -1.43}, {"member": "R–PO(OH)₂ → RPO₃* + H₂", "rev-vdW-DF2": -3.34, "r²SCAN+rVV10": -3.76, "optB88-vdW": -3.71, "BEEF-vdW": -3.06}, {"member": "R–PO(OH)₂ → RPO₃H* + ½ H₂", "rev-vdW-DF2": -3.25, "r²SCAN+rVV10": -3.62, "optB88-vdW": -3.58, "BEEF-vdW": -2.91}, {"member": "R–SH → RS* + ½ H₂", "rev-vdW-DF2": -1.66, "r²SCAN+rVV10": -1.88, "optB88-vdW": -1.86, "BEEF-vdW": -1.21}, {"member": "R–SO₃H → RSO₃* + ½ H₂", "rev-vdW-DF2": -2.99, "r²SCAN+rVV10": -3.34, "optB88-vdW": -3.33, "BEEF-vdW": -2.69}], "agreement": {"margin": 0.1, "all methods": {"on_each_member's_sign": {"agree": 8, "disagree": 0}, "on_each_pair's_order": {"agree": 27, "disagree": 0, "too_close_to_tell": 1}}, "r²SCAN+rVV10 against rev-vdW-DF2": {"on_each_member's_sign": {"agree": 8, "disagree": 0}, "on_each_pair's_order": {"agree": 27, "disagree": 0, "too_close_to_tell": 1}, "mean_difference": -0.284, "mean_absolute_difference_as_percent_of_the_mean_size": 13.0, "mean_absolute_difference_in_changes_between_members_as_percent_of_their_mean_size": 9.3}, "optB88-vdW against rev-vdW-DF2": {"on_each_member's_sign": {"agree": 8, "disagree": 0}, "on_each_pair's_order": {"agree": 27, "disagree": 0, "too_close_to_tell": 1}, "mean_difference": -0.27, "mean_absolute_difference_as_percent_of_the_mean_size": 12.4, "mean_absolute_difference_in_changes_between_members_as_percent_of_their_mean_size": 6.9}, "BEEF-vdW against rev-vdW-DF2": {"on_each_member's_sign": {"agree": 8, "disagree": 0}, "on_each_pair's_order": {"agree": 27, "disagree": 0, "too_close_to_tell": 1}, "mean_difference": 0.319, "mean_absolute_difference_as_percent_of_the_mean_size": 14.6, "mean_absolute_difference_in_changes_between_members_as_percent_of_their_mean_size": 7.9}}}, {"quantity": "the change of work function, in eV", "methods_and_checks": ["Plane-wave PAW DFT in VASP 6.6.1, at 0 K with no vibrations. rev-vdW-DF2 relaxed the structures, and r²SCAN+rVV10, optB88-vdW and BEEF-vdW are single points on those. These calculations missed our marks against measured monolayers, as their changes of work function are off by 69 to 87%, mostly too negative, and their energies are unchecked. A second, harder search of 55 random layers found a packing over 0.1 eV lower for 3 of them, by up to 0.3 eV (16%). It moved their changes of work function, which depend strongly on the packing, by about 0.14 eV (12%) on average, and by up to 1.6 eV."], "members": [{"member": "R–COOH → RCOO* + ½ H₂", "rev-vdW-DF2": -0.12, "r²SCAN+rVV10": -0.01, "optB88-vdW": -0.09, "BEEF-vdW": 0.0}, {"member": "R–C≡CH → RCC* + ½ H₂", "rev-vdW-DF2": 0.93, "r²SCAN+rVV10": 1.1, "optB88-vdW": 0.97, "BEEF-vdW": 1.06}, {"member": "R–NH₂ → RNH₂*", "rev-vdW-DF2": -0.83, "r²SCAN+rVV10": -0.74, "optB88-vdW": -0.82, "BEEF-vdW": -0.8}, {"member": "R–OH → RO* + ½ H₂", "note": "A ring has leant over, and binds the metal through its own carbons, so its values are unlike an upright layer's, which in BEEF-vdW is often the lower.", "rev-vdW-DF2": 0.88, "r²SCAN+rVV10": 1.08, "optB88-vdW": 0.92, "BEEF-vdW": 1.01}, {"member": "R–PO(OH)₂ → RPO₃* + H₂", "rev-vdW-DF2": 0.57, "r²SCAN+rVV10": 0.78, "optB88-vdW": 0.61, "BEEF-vdW": 0.74}, {"member": "R–PO(OH)₂ → RPO₃H* + ½ H₂", "rev-vdW-DF2": -0.26, "r²SCAN+rVV10": -0.15, "optB88-vdW": -0.23, "BEEF-vdW": -0.14}, {"member": "R–SH → RS* + ½ H₂", "rev-vdW-DF2": 1.0, "r²SCAN+rVV10": 1.21, "optB88-vdW": 1.04, "BEEF-vdW": 1.14}, {"member": "R–SO₃H → RSO₃* + ½ H₂", "rev-vdW-DF2": 0.5, "r²SCAN+rVV10": 0.64, "optB88-vdW": 0.53, "BEEF-vdW": 0.63}], "agreement": {"margin": 0.3, "all methods": {"on_each_member's_sign": {"agree": 6, "disagree": 0, "too_close_to_tell": 2}, "on_each_pair's_order": {"agree": 22, "disagree": 0, "too_close_to_tell": 6}}, "r²SCAN+rVV10 against rev-vdW-DF2": {"on_each_member's_sign": {"agree": 6, "disagree": 0, "too_close_to_tell": 2}, "on_each_pair's_order": {"agree": 22, "disagree": 0, "too_close_to_tell": 6}, "mean_difference": 0.155, "mean_absolute_difference_as_percent_of_the_mean_size": 24.4, "mean_absolute_difference_in_changes_between_members_as_percent_of_their_mean_size": 7.5}, "optB88-vdW against rev-vdW-DF2": {"on_each_member's_sign": {"agree": 6, "disagree": 0, "too_close_to_tell": 2}, "on_each_pair's_order": {"agree": 23, "disagree": 0, "too_close_to_tell": 5}, "mean_difference": 0.0325, "mean_absolute_difference_as_percent_of_the_mean_size": 5.1, "mean_absolute_difference_in_changes_between_members_as_percent_of_their_mean_size": 1.4}, "BEEF-vdW against rev-vdW-DF2": {"on_each_member's_sign": {"agree": 6, "disagree": 0, "too_close_to_tell": 2}, "on_each_pair's_order": {"agree": 22, "disagree": 0, "too_close_to_tell": 6}, "mean_difference": 0.121, "mean_absolute_difference_as_percent_of_the_mean_size": 19.1, "mean_absolute_difference_in_changes_between_members_as_percent_of_their_mean_size": 5.1}}}]}